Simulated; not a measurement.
{"reaction": "Ti(CH3)2Cp2 + CH3OH → Ti(CH3O)(CH3)Cp2 + CH4", "what": "Protolysis in the gas: the CH3O of CH3OH takes the place of CH3 on Ti, and that leaves with its H.", "abbreviations": {"Cp": "cyclopentadienyl, C5H5"}, "about": "One reaction of two uncharged molecules in the gas. The first is a precursor for atomic layer or chemical vapour deposition, a fragment of one or the product of its earlier exchanges, and the other a co-reactant, etchant, by-product or radical that it may meet. Such reactions run where doses overlap, and are only analogues of those on a surface. The reaction was listed by rule, so the same pair may react faster in another way, and its molecules may never have been made. Each is taken as a monomer, though some, such as BH3 and many of Al's, dimerise. Formulas show which atoms are joined, and no multiple bonds.", "method": {"program": "PySCF 2.15.1, in Gaussian basis sets with density fitting. Elements beyond Kr have scalar-relativistic core potentials, and lighter ones no relativity.", "search": "The learned potential OrbMol-v2 searched each molecule's shapes, conformers and spins. It sought the path from random guesses with the bonds half made, and by drawing the free molecules together, and followed each saddle down on both sides. Isomers of one complex are taken to interconvert freely.", "structures": "The lowest few forms of each molecule and the lowest path's saddles were relaxed in ωB97X-D3(BJ), in def2-TZVP with def2-SVP on C and H. So were that path's intermediates, and the reactants' complex and the deepest one where the potential binds them by over 34 kJ/mol, in one whole spin. That functional also gave the harmonic vibrations (by finite differences), the dipoles, the Mayer bond orders and the Hirshfeld charges, whose free atoms are spherical, spin-restricted Hartree–Fock ones.", "energies": "Single points on those structures in def2-TZVPD, with no counterpoise correction. ωB97M-V is the main method, and each molecule has the spin that is lowest in it. Open shells are unrestricted, and so is a singlet saddle, pair's complex or molecule with a partly filled d shell, where ωB97X-D3(BJ) finds that lower. Those states were tested for stability only in that functional, from which the others start. The d⁰ molecules of Cr, Ru and Os were tested too, unless a doubt says otherwise, but are taken as open shells only where all four functionals prefer that by 8 kJ/mol or more, since exact exchange favours it. Other singlet molecules are restricted and untested. r²SCAN has no exact exchange, and usually puts barriers too low. Spin–orbit coupling is left out, but for the levels of free O, OH and halogen atoms, which are from separate first-order PBE0 runs in our DFT code.", "thermal_terms": "Ideal gases at 1 bar, of rigid rotors with unscaled harmonic vibrations, each in one conformer. The entropy of modes under about 100 cm⁻¹ is damped by Grimme's formula. All the methods share these terms.", "rates": "Transition-state theory from the free reactants over each saddle, with Eckart's tunnelling. That is in series with their meeting, as hard spheres 5 Å across, and with the products' parting, by detailed balance with such a meeting (or for a single product, with its falling apart at kT/h). They're forward rates, in the limit of high pressure, with any complex in a steady state. An error of 10 kJ/mol changes one eightfold at 300 °C. The shared entropies' error can be tenfold too, and isn't in the spread."}, "known_errors": ["Against measurements on small molecules, ωB97M-V missed three of our five marks. Its reaction enthalpies are off by 7 kJ/mol on average (8%) in 27 cases with no transition metal, which passed, and by 20 (24%) in 14 with one, which missed. Its 16 rates of abstraction are off threefold on average, which passed. Its 12 other rates are off twentyfold, and their changes between like cases by 106%, which missed. The worst are its only two of transition metals: Ti(NMe2)4 with NH3 is ten million times too slow, for no known reason, and Fe(CO)4 with H2, which changes spin, 20,000 times too fast. Its 20 activation energies are off by 7 kJ/mol (42%), which missed. In that order CCSD(T), which lacks that Ti case, is off by 6%, 16%, elevenfold, eightfold and 21%. Four more cases have no calculated rate. Nearly all the rates are of silanes and germanes, and none is of Mo, W, Ru, Rh or Ir, nor of an exchange between centres, a silylation, an addition to an oxo or a transfer of O.", "In 47 random cases with a rate, most of them small, a separate search from other random starts gave one over ten times higher in 1 (2%), by 300,000 times, and over ten times lower in 2.", "DFT refines only the potential's lowest saddle for a stage, unless that fails. "], "molecules": {"Ti(CH3)2Cp2": {"spin": "singlet", "reacting_bonds": ["Ti–C 2.14 Å, order 1.11"], "dipole_D": 1.65, "symmetry_number": 2}, "CH3OH": {"spin": "singlet", "reacting_bonds": ["H–O 0.96 Å, order 0.98"], "dipole_D": 1.78, "symmetry_number": 1}, "Ti(CH3O)(CH3)Cp2": {"spin": "singlet", "reacting_bonds": ["Ti–O 1.84 Å, order 1.02"], "dipole_D": 1.33, "symmetry_number": 1}, "CH4": {"spin": "singlet", "reacting_bonds": ["H–C 1.10 Å, order 1.00"], "dipole_D": 0.0, "symmetry_number": 12}}, "reaction_enthalpy_at_298_K_kJ_mol": {"ωB97M-V": -145.8, "PW6B95-D3(BJ)": -154.2, "PBE0-D3(BJ)": -147.5, "r²SCAN-D4": -163.8, "range": "18.0 kJ/mol, 12% of their mean size", "signs": "agree"}, "of_which_zero_point_kJ_mol": -0.4, "reaction_entropy_at_298_K_J_mol_K": -21.7, "ωB97M-V_reaction_free_energy_at_1_bar_kJ_mol": {"100 °C": -137.5, "200 °C": -135.0, "300 °C": -132.4, "400 °C": -129.7}, "paths": [{"whole_spin": "singlet", "tries": 208, "path": "The lowest found. A lower one may exist.", "stages": [{"saddle_between": "the reactants' complex and the products' complex, by descents on the potential, whose saddle is like this one", "imaginary_mode_cm-1": "874i", "enthalpy_over_the_free_reactants_at_298_K_kJ_mol": {"ωB97M-V": 71.5, "PW6B95-D3(BJ)": 58.6, "PBE0-D3(BJ)": 61.1, "r²SCAN-D4": 45.9, "range": "25.6 kJ/mol, 43% of their mean size", "signs": "agree"}, "of_which_zero_point_kJ_mol": 1.0, "entropy_at_298_K_J_mol_K": -187.2, "parting": ["Ti–C 2.60 Å, order 0.60", "H–O 1.13 Å, order 0.50"], "forming": ["Ti–O 2.22 Å, order 0.45", "H–C 1.44 Å, order 0.43"], "other_bonds_between_the_two": ["Ti–H 2.07 Å, order 0.13"], "charge_on_the_first_reactants_atoms_e": 0.05, "structure_Å": "Ti 0.00 0.00 0.00; C 2.22 -0.78 -1.10; H 2.92 -0.02 -1.49; H 1.65 -1.17 -1.95; H 2.84 -1.62 -0.72; C -0.62 0.79 1.96; H 0.06 1.61 2.23; H -0.53 0.01 2.73; H -1.66 1.16 1.98; C -1.73 -1.42 0.87; H -2.43 -1.05 1.62; C -1.89 -1.34 -0.52; H -2.75 -0.91 -1.04; C -0.75 -1.92 -1.14; H -0.57 -2.01 -2.21; C 0.09 -2.40 -0.10; H 1.05 -2.91 -0.24; C -0.49 -2.07 1.13; H -0.07 -2.26 2.11; C -1.47 1.63 -0.86; H -2.52 1.61 -0.57; C -0.44 2.33 -0.20; H -0.56 2.95 0.68; C 0.77 2.07 -0.87; H 1.76 2.41 -0.57; C 0.47 1.25 -2.00; H 1.19 0.89 -2.73; C -0.90 0.99 -2.00; H -1.43 0.38 -2.73; C 2.26 -0.61 2.26; H 3.23 -0.26 2.66; H 1.53 -0.61 3.09; H 2.39 -1.65 1.91; O 1.83 0.24 1.22; H 2.05 -0.22 0.21"}]}], "rates": {"°C": [100, 200, 300, 400], "log10_rate_constant_cm3_per_molecule_and_s": {"ωB97M-V": [-26.0, -23.8, -22.3, -21.2], "PW6B95-D3(BJ)": [-24.2, -22.3, -21.1, -20.2], "PBE0-D3(BJ)": [-24.5, -22.6, -21.3, -20.4], "r²SCAN-D4": [-22.4, -20.9, -19.9, -19.2], "range": [3.6, 2.9, 2.4, 2.0]}, "ωB97M-V_log10_chance_per_collision": [-16.6, -14.4, -13.0, -11.9], "ωB97M-V_limited_at_300_°C_by": "a saddle", "ωB97M-V_tunnelling_factor_at_the_highest_saddle": [1.7, 1.4, 1.2, 1.2]}, "run_times": ["search over shapes, conformers and spins, with the learned potential OrbMol-v2, 2 runs (29 to 30 atoms): 190 to 237 s each on 16 vCPUs (AMD EPYC).", "ωB97X-D3(BJ) relaxations and vibrations, and single points in four functionals, in PySCF (29 atoms): 4,002 s on 8 vCPUs (AMD EPYC).", "search over shapes, conformers and spins, with the learned potential OrbMol-v2, 2 runs (5 to 6 atoms): 9 to 12 s each on 4 vCPUs (AMD EPYC, Intel Xeon).", "ωB97X-D3(BJ) relaxations and vibrations, and single points in four functionals, in PySCF, 2 runs (5 to 6 atoms): 15 to 31 s each on 4 vCPUs (AMD EPYC).", "ωB97X-D3(BJ) relaxations and vibrations, and single points in four functionals, in PySCF (30 atoms): 3,198 s on 16 vCPUs (AMD EPYC).", "search for a reaction's path, with the learned potential OrbMol-v2, 2 runs (35 atoms): 1,325 to 1,963 s each on 16 vCPUs (AMD EPYC, Intel Xeon).", "ωB97X-D3(BJ) saddle search and vibrations, and single points in four functionals, in PySCF (35 atoms): 5,155 s on 16 vCPUs (Intel Xeon)."]}